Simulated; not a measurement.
{"material": "R-3 Ba₂BiSbO₆(01-12) on Pm-3m SrTiO₃(100)", "family": "junctions of semiconductors and insulators", "design": {"substrate": "SrTiO3", "film": "Ba2BiSbO6", "fit": 1}, "method": "One abrupt interface between two stoichiometric slabs in vacuum, at 0 K, with the film strained to the substrate. Indices are on the axes of each space group's standard setting. Each crystal was relaxed beforehand in r²SCAN+rVV10 in VASP. The learned potential PET-MAD ranked its faces and endings, and with D3 chose the arrangement, and but for magnetic metals and some other magnets set the film's thinning and inner displacements and each slab's far face, which DFT holds as they are. r²SCAN+rVV10 in our DFT code (PAW, 480 eV, dipole correction) relaxed up to 6 Å on each side of the interface, and the same atoms of each slab alone, for up to three pairs of endings. The values are those of the pair with the highest work of separation less the cost of its two cuts, which is the potential's less what the bare slabs gain in DFT. A further search with PET-MAD and D3 then tried Ba₂BiSbO₆(01-12) with further neutral cuts. Its best pair of endings was relaxed in the same way, with its next if that was within 0.5 J/m², unless the potential put them over 1.5 J/m² behind the first search's best. They're ranked against single points of the first search's leading pair on that build, whose relaxed bare substrate they use where they share it. In that ranking the cuts' costs are from the bare slabs' DFT energies. Any lead of under 0.4 J/m² then counts as a tie, as does one against a further pair that rests on the cost of a slab whose two faces are unlike. Band edges are those of the unstrained bulk crystals in HSE06, plus any spin–orbit shift, lined up by the atoms' potentials in each slab's middle, and followed to the interface along any field there. The spin–orbit shifts of Ba₂BiSbO₆ are HSE06's own, on that build. They're how far the whole zone's edges move, against the mean potential, when the coupling is turned on. The spin–orbit shifts of SrTiO₃ are from r²SCAN in VASP.", "check_against_measurements": {"summary": "The valence offsets were compared with published measurements on 103 pairs, whatever face was measured, and the conduction offsets on 40, many of them derived from measured gaps. They were 0.91 and 0.93 eV off (root mean square). Half of the valence offsets were within 0.38 eV, but 19 missed by over 1 eV, and the worst by 3.9 eV. Sorted afterwards, those with a face that is said to be made neutral by a partly filled plane, or with a warning of a field, did no better than predicting no change, and those with a gap of over 6 eV were about 1.2 eV off. The work and the dipole are unchecked. About a fifth of the library was added after this comparison: most of its magnets, ordered alloys and semimetals, every crystal of over 24 atoms, and those with Pr, Nd or a noble gas.", "properties": {"valence offset": {"bar": "missed, with a mean error in a change of 0.92 eV, against a bar of 0.35 and 1.76 for predicting no change", "least_change_taken_as_resolved": "0.95 eV"}, "conduction offset": {"bar": "missed, with a mean error in a change of 0.70 eV, against a bar of 0.35 and 1.42 for predicting no change", "least_change_taken_as_resolved": "0.95 eV"}}}, "warnings": ["Nothing tests how far the two crystals would react in time, or whether this interface could be grown. Other faces, endings or oxygen contents can give very different values."], "caution": "Some of these results are doubtful; see the notes after them.", "substrate": {"formula": "SrTiO3", "space_group": "Pm-3m", "lattice_lengths_A": [3.902, 3.902, 3.902], "face": "(100)", "cells_in_the_ending": 1, "outer_planes_before_relaxing": "TiO₂, SrO at 2.0 Å", "on_the_relaxed_bare_face": "each element's outermost atom lies at a depth of 0.0 Å for O, 0.1 Å for Ti and 1.8 Å for Sr", "hse06_gap_eV": 3.34, "r2scan_rvv10_gap_without_spin_orbit_coupling_eV": 2.26, "spin_orbit_coupling_included": true, "bare_ionisation_energy_eV": 7.14, "bare_electron_affinity_eV": 3.8}, "film": {"formula": "Ba2BiSbO6", "space_group": "R-3", "lattice_lengths_A": [6.066, 6.066, 14.669], "face": "(01-12)", "cells_in_the_ending": 1, "outer_planes_before_relaxing": "BiSbO₂, O₂ at 0.4 Å, Ba₂O at 2.3 Å, O at 2.5 Å", "on_the_relaxed_bare_face": "each element's outermost atom lies at a depth of 0.0 Å for Bi, 0.0 Å for O, 0.3 Å for Sb and 2.1 Å for Ba", "note": "The lattice lengths are the unstrained crystal's, and the bare levels the strained film's.", "hse06_gap_eV": 2.59, "r2scan_rvv10_gap_without_spin_orbit_coupling_eV": 2.34, "spin_orbit_coupling_included": true, "bare_ionisation_energy_eV": 5.48, "bare_electron_affinity_eV": 2.89}, "fit": "2 cells of Ba₂BiSbO₆(01-12) on 5 of SrTiO₃(100), with [20-2-1] along [012], in 76.1 Å² and 225 atoms; the film is strained by +2.6% and +1.7% in the plane and −1.0% along its normal", "values": {"valence_offset_eV": 1.07, "conduction_offset_eV": 0.33, "work_of_separation_J_per_m2": 1.48, "shortest_distance_across_A": 1.96, "interface_dipole_eV": -0.58, "alignment": "staggered (type II), with the lower conduction edge in SrTiO₃ and the higher valence edge in Ba₂BiSbO₆"}, "standard_errors": {"work_of_separation_J_per_m2": 0.09, "valence_offset_eV": 0.07, "conduction_offset_eV": 0.07, "interface_dipole_eV": 1.01, "shortest_distance_across_A": 0.08}, "definitions": {"valence_offset_eV": "The film's valence edge less the substrate's.", "conduction_offset_eV": "The film's conduction edge less the substrate's.", "work_of_separation_J_per_m2": "The energy to part the interface into two relaxed slabs, with the film still strained.", "shortest_distance_across_A": "The shortest distance between an atom of the substrate and one of the film.", "interface_dipole_eV": "How far joining raises the film's levels against the substrate's, from where a common vacuum level puts them.", "standard_errors": "Rough allowances for tied endings, a field in a slab, charge in r²SCAN's bands or a semimetal's gap on the k-mesh. They aren't statistical, and leave out the method's own error."}, "search": ["the learned potential PET-MAD, with D3's dispersion, relaxed 64 placings of 4 pairs of endings in its first search and 64 more in its further one, and has a work of separation of 1.50 J/m² for the reported placing", "SrTiO₃ ends, before relaxing and in one cell of its face, in TiO₂, SrO at 2.0 Å", "Ba₂BiSbO₆ ends, before relaxing and in one cell of its face, in BiSbO₂, O₂ at 0.4 Å, Ba₂O at 2.3 Å, O at 2.5 Å"], "other_endings": ["in the same DFT with Ba₂BiSbO₆ ending in Ba₂O, O at 0.3 Å, BiSbO₂ at 2.2 Å, O₂ at 2.5 Å, which ranks 0.18 J/m² behind: valence offset +1.22 eV, conduction offset +0.48 eV, dipole −2.59 eV and work of separation 1.30 J/m², with a bare ionisation energy of 3.32 eV for Ba₂BiSbO₆ and O–Ti nearest across (its joined cell's furthest atom, of O, moved 1.15 Å; less sure, for a field in a slab, states deep in a bare slab's gap and the start of a reaction or of mixing)", "in the same functional, on the earlier build, with Ba₂BiSbO₆ ending in BaO, BiSbO₂ at 2.0 Å, O₂ at 2.3 Å (the cut goes through a plane of Ba₂O₂, and leaves it partly filled, with BaO), which ranks 0.58 J/m² behind: valence offset +0.97 eV, conduction offset +0.22 eV, dipole −2.14 eV and work of separation 1.03 J/m², with a bare ionisation energy of 4.06 eV for Ba₂BiSbO₆ and O–Ti nearest across (its joined cell's furthest atom, of O, moved 0.99 Å)", "in the same functional, on the earlier build, with Ba₂BiSbO₆ ending in BaO, BiSbO₂ at 2.0 Å, O₂ at 2.3 Å (the cut goes through a plane of Ba₂O₂, and leaves it partly filled, with BaO), in a second arrangement of those planes, which ranks 0.59 J/m² behind: valence offset +0.95 eV, conduction offset +0.21 eV, dipole −2.13 eV and work of separation 1.03 J/m², with a bare ionisation energy of 4.09 eV for Ba₂BiSbO₆ and O–Ti nearest across (its joined cell's furthest atom, of O, moved 0.95 Å)", "in the same functional, on the earlier build, with SrTiO₃ ending in SrO, TiO₂ at 2.0 Å and Ba₂BiSbO₆ ending in BaO, BiSbO₂ at 2.0 Å, O₂ at 2.3 Å (the cut goes through a plane of Ba₂O₂, and leaves it partly filled, with BaO), which ranks 1.02 J/m² behind: valence offset +0.50 eV, conduction offset −0.24 eV, dipole +0.00 eV and work of separation 0.60 J/m², with a bare ionisation energy of 4.59 eV for SrTiO₃, a bare ionisation energy of 4.09 eV for Ba₂BiSbO₆ and O–Sr nearest across (its joined cell's furthest atom, of O, moved 0.57 Å)", "in the potential alone with SrTiO₃ ending in SrO, TiO₂ at 2.0 Å, from a further search, which ranks 0.44 J/m² behind there; it didn't go on to DFT"], "bonding": "shortest distance across 1.96 Å (O–Ti, the film's atom first); contacts within 1.17 times their covalent radii and 0.7 Å of both atoms' shortest: O–Ti 5.3 per nm² at 1.96–2.16 Å, Sb–O 2.6 per nm² at 2.01–2.02 Å, Bi–Ti 1.3 per nm² at 2.75 Å", "structure": {"cell_A": [[3.902, 7.804, 0.0], [-7.804, 3.902, 0.0], [0.0, 0.0, 53.76]], "symbols": "Sr O Ti O O Sr O Ti O O Sr O Ti O O Sr O Ti O O Sr O Ti O O Sr O Ti O O Sr O Ti O O Sr O Ti O O Sr O Ti O O Sr O Ti O O Sr O Ti O O Sr O Ti O O Sr O Ti O O Sr O Ti O O Sr O Ti O O Sr O Ti O O Sr O Ti O O Sr O Ti O O Sr O Ti O O Sr O Ti O O Sr O Ti O O Sr O Ti O O Sr O Ti O O Sr O Ti O O Sr O Ti O O O Ba Ba O O O Bi Sb O O O Ba Ba O O O Bi Sb O O O Ba Ba O O O Bi Sb O O O Ba Ba O O O Bi Sb O O O Ba Ba O O O Bi Sb O O O Ba Ba O O O Bi Sb O O O Ba Ba O O O Bi Sb O O O Ba Ba O O O Bi Sb O O O Ba Ba O O O Bi Sb O O O Ba Ba O O O Bi Sb O O", "substrate_atoms": 125, "positions_from_the_learned_potential_A": [[-3.9, 3.9, 7.63], [-1.95, 5.85, 7.42], [-1.95, 5.85, 9.32], [-3.9, 5.85, 9.37], [-1.95, 3.9, 9.37], [-3.9, 3.9, 11.38], [-1.95, 5.85, 11.34], [-1.95, 5.85, 13.27], [-3.9, 5.85, 13.27], [-1.95, 3.9, 13.27], [-3.9, 3.9, 15.22], [-1.95, 5.85, 15.22], [-1.95, 5.85, 17.17], [-3.9, 5.85, 17.17], [-1.95, 3.9, 17.17], [-3.9, 3.9, 19.12], [-1.95, 5.85, 19.12], [-2.0, 5.85, 21.11], [-3.89, 5.85, 21.04], [-1.93, 3.9, 21.01], [-3.85, 3.9, 23.07], [-1.97, 5.7, 23.05], [-2.09, 5.99, 25.07], [-3.94, 5.9, 24.86], [-1.99, 3.82, 25.27], [-3.9, 7.81, 7.63], [-1.95, 9.75, 7.42], [-1.95, 9.76, 9.32], [-3.9, 9.75, 9.37], [-1.95, 7.8, 9.37], [-3.9, 7.8, 11.38], [-1.95, 9.75, 11.34], [-1.95, 9.76, 13.27], [-3.9, 9.76, 13.27], [-1.95, 7.8, 13.27], [-3.9, 7.8, 15.22], [-1.95, 9.76, 15.22], [-1.95, 9.76, 17.17], [-3.9, 9.76, 17.17], [-1.95, 7.8, 17.17], [-3.9, 7.8, 19.12], [-1.95, 9.76, 19.12], [-1.98, 9.78, 21.07], [-3.88, 9.75, 21.01], [-1.94, 7.79, 21.13], [-3.86, 7.89, 23.08], [-2.08, 9.78, 23.07], [-1.82, 9.91, 24.97], [-3.83, 9.73, 25.28], [-1.91, 7.75, 24.87], [-7.8, 3.9, 7.63], [-5.86, 5.85, 7.42], [-5.85, 5.85, 9.32], [-0.0, 1.95, 9.37], [-5.85, 3.9, 9.37], [-7.8, 3.9, 11.38], [-5.85, 5.85, 11.34], [-5.85, 5.85, 13.27], [0.0, 1.95, 13.27], [-5.85, 3.9, 13.27], [0.0, 0.0, 15.22], [-5.85, 5.85, 15.22], [-5.85, 5.85, 17.17], [0.0, 1.95, 17.17], [-5.85, 3.9, 17.17], [0.0, 0.0, 19.12], [-5.85, 5.85, 19.12], [-5.88, 5.87, 20.97], [0.01, 1.94, 21.06], [-5.84, 3.89, 21.04], [-3.92, 11.65, 23.03], [-5.82, 5.83, 22.9], [-5.87, 5.95, 24.63], [0.03, 1.89, 24.82], [-5.78, 3.95, 24.89], [0.0, 3.9, 7.63], [1.95, 5.85, 7.42], [1.95, 5.85, 9.32], [-0.0, 5.85, 9.37], [-5.85, 7.8, 9.37], [0.0, 3.9, 11.38], [1.95, 5.85, 11.34], [1.95, 5.85, 13.27], [0.0, 5.85, 13.27], [1.95, 3.9, 13.27], [0.0, 3.9, 15.22], [1.95, 5.85, 15.22], [1.95, 5.85, 17.17], [0.0, 5.85, 17.17], [1.95, 3.9, 17.17], [0.0, 3.9, 19.12], [1.95, 5.85, 19.12], [1.93, 5.85, 21.11], [0.02, 5.85, 21.12], [-5.85, 7.8, 21.05], [-0.08, 3.96, 23.05], [2.1, 5.84, 23.03], [1.79, 5.8, 25.03], [0.02, 5.87, 24.86], [1.91, 3.89, 24.8], [0.0, 7.81, 7.63], [-1.95, 1.95, 7.42], [-1.95, 1.95, 9.32], [-0.0, 9.75, 9.37], [1.95, 7.8, 9.37], [0.0, 7.8, 11.38], [-1.95, 1.95, 11.34], [-1.95, 1.95, 13.27], [-3.9, 1.95, 13.27], [1.95, 7.8, 13.27], [0.0, 7.8, 15.22], [-1.95, 1.95, 15.22], [-1.95, 1.95, 17.17], [-3.9, 1.95, 17.17], [1.95, 7.8, 17.17], [0.0, 7.8, 19.12], [-1.95, 1.95, 19.12], [-1.97, 1.96, 21.07], [0.0, 9.75, 21.11], [1.97, 7.82, 21.11], [-0.03, 7.79, 23.03], [-1.94, 2.1, 23.05], [-1.84, 1.8, 24.93], [-0.02, 9.64, 24.84], [1.93, 7.8, 24.79], [0.33, 7.89, 46.34], [-4.9, 3.29, 46.1], [-1.2, 1.21, 46.09], [-2.3, 3.82, 46.14], [-0.1, 3.38, 44.44], [-1.36, 5.93, 44.43], [-0.1, 7.97, 44.2], [-2.01, 4.03, 44.2], [-2.62, 2.08, 43.96], [-3.92, 4.66, 43.96], [-1.71, 4.14, 42.22], [-1.01, 0.99, 41.98], [-4.96, 3.03, 41.97], [-6.21, 5.72, 41.81], [-4.03, 5.14, 40.1], [-3.27, 1.9, 40.07], [-2.02, 3.9, 39.88], [-0.06, 7.81, 39.88], [-0.76, 5.91, 39.7], [-0.0, 2.66, 39.66], [0.23, 7.9, 37.92], [-4.93, 2.89, 37.78], [-1.04, 0.96, 37.76], [-2.3, 3.76, 37.62], [-0.11, 3.14, 35.87], [-1.3, 5.75, 35.85], [-0.05, 7.75, 35.65], [-2.0, 3.85, 35.65], [-2.69, 1.96, 35.47], [-3.89, 4.56, 35.43], [-1.7, 3.95, 33.69], [-1.01, 0.89, 33.55], [-4.92, 2.86, 33.53], [-6.18, 5.66, 33.39], [-4.0, 5.04, 31.64], [-3.24, 1.8, 31.62], [-1.92, 3.82, 31.43], [-0.03, 7.71, 31.39], [-0.68, 5.82, 31.18], [0.06, 2.58, 31.23], [0.16, 7.87, 29.29], [-4.92, 2.77, 29.49], [-1.0, 0.94, 29.31], [-2.29, 3.76, 29.26], [-0.21, 3.24, 27.65], [-1.74, 5.78, 27.02], [-5.76, 5.4, 27.34], [-2.03, 3.79, 27.29], [-2.38, 1.77, 27.0], [-4.01, 4.18, 27.45], [-5.52, 5.94, 46.34], [0.95, 5.24, 46.1], [-3.15, 7.07, 46.09], [-4.26, 9.67, 46.14], [-2.05, 9.23, 44.44], [-7.22, 3.98, 44.43], [-5.95, 6.02, 44.2], [-3.96, 9.88, 44.2], [-4.57, 7.94, 43.96], [1.93, 6.61, 43.96], [-3.66, 10.0, 42.22], [-2.96, 6.84, 41.98], [0.89, 4.98, 41.97], [-0.36, 7.68, 41.81], [1.82, 7.09, 40.1], [-5.22, 7.75, 40.07], [-3.97, 9.76, 39.88], [-5.92, 5.85, 39.88], [-6.61, 3.96, 39.7], [-1.95, 8.52, 39.66], [-5.62, 5.95, 37.92], [0.92, 4.84, 37.78], [-2.99, 6.82, 37.76], [-4.25, 9.62, 37.62], [-2.07, 8.99, 35.87], [-7.16, 3.8, 35.85], [-5.9, 5.8, 35.65], [-3.95, 9.71, 35.65], [-4.64, 7.81, 35.47], [1.97, 6.51, 35.43], [-3.66, 9.8, 33.69], [-2.96, 6.74, 33.55], [0.93, 4.82, 33.53], [-0.33, 7.61, 33.39], [1.85, 6.99, 31.64], [-5.19, 7.65, 31.62], [-3.94, 9.68, 31.44], [-5.88, 5.76, 31.45], [-6.6, 3.88, 31.31], [-1.9, 8.41, 31.21], [-5.63, 5.79, 29.43], [1.12, 4.73, 29.2], [-2.92, 6.63, 29.34], [-4.11, 9.81, 29.25], [-1.82, 9.36, 27.06], [-7.14, 3.77, 27.62], [-0.03, 7.95, 27.0], [-3.86, 9.64, 27.29], [-4.32, 7.78, 27.56], [1.97, 6.17, 26.96]], "relaxed_positions_A": [[-3.9, 3.9, 7.63], [-1.95, 5.85, 7.42], [-1.95, 5.85, 9.32], [-3.9, 5.85, 9.37], [-1.95, 3.9, 9.37], [-3.9, 3.9, 11.38], [-1.95, 5.85, 11.34], [-1.95, 5.85, 13.27], [-3.9, 5.85, 13.27], [-1.95, 3.9, 13.27], [-3.9, 3.9, 15.22], [-1.95, 5.85, 15.22], [-1.95, 5.85, 17.17], [-3.9, 5.85, 17.17], [-1.95, 3.9, 17.17], [-3.9, 3.9, 19.12], [-1.95, 5.85, 19.12], [-1.97, 5.86, 21.11], [-3.9, 5.85, 21.05], [-1.95, 3.89, 21.01], [-3.84, 3.9, 23.08], [-1.97, 5.7, 23.05], [-2.08, 5.98, 25.07], [-3.94, 5.9, 24.85], [-2.01, 3.81, 25.28], [-3.9, 7.81, 7.63], [-1.95, 9.75, 7.42], [-1.95, 9.76, 9.32], [-3.9, 9.75, 9.37], [-1.95, 7.8, 9.37], [-3.9, 7.8, 11.38], [-1.95, 9.75, 11.34], [-1.95, 9.76, 13.27], [-3.9, 9.76, 13.27], [-1.95, 7.8, 13.27], [-3.9, 7.8, 15.22], [-1.95, 9.76, 15.22], [-1.95, 9.76, 17.17], [-3.9, 9.76, 17.17], [-1.95, 7.8, 17.17], [-3.9, 7.8, 19.12], [-1.95, 9.76, 19.12], [-1.96, 9.79, 21.07], [-3.89, 9.75, 21.01], [-1.95, 7.79, 21.13], [-3.85, 7.89, 23.08], [-2.08, 9.78, 23.07], [-1.82, 9.91, 24.98], [-3.83, 9.73, 25.29], [-1.91, 7.74, 24.88], [-7.8, 3.9, 7.63], [-5.86, 5.85, 7.42], [-5.85, 5.85, 9.32], [-0.0, 1.95, 9.37], [-5.85, 3.9, 9.37], [-7.8, 3.9, 11.38], [-5.85, 5.85, 11.34], [-5.85, 5.85, 13.27], [0.0, 1.95, 13.27], [-5.85, 3.9, 13.27], [0.0, 0.0, 15.22], [-5.85, 5.85, 15.22], [-5.85, 5.85, 17.17], [0.0, 1.95, 17.17], [-5.85, 3.9, 17.17], [0.0, 0.0, 19.12], [-5.85, 5.85, 19.12], [-5.85, 5.88, 20.98], [-0.0, 1.94, 21.06], [-5.85, 3.89, 21.04], [-3.91, 11.66, 23.04], [-5.84, 5.81, 22.9], [-5.85, 5.96, 24.65], [0.03, 1.89, 24.83], [-5.78, 3.94, 24.9], [0.0, 3.9, 7.63], [1.95, 5.85, 7.42], [1.95, 5.85, 9.32], [-0.0, 5.85, 9.37], [-5.85, 7.8, 9.37], [0.0, 3.9, 11.38], [1.95, 5.85, 11.34], [1.95, 5.85, 13.27], [0.0, 5.85, 13.27], [1.95, 3.9, 13.27], [0.0, 3.9, 15.22], [1.95, 5.85, 15.22], [1.95, 5.85, 17.17], [0.0, 5.85, 17.17], [1.95, 3.9, 17.17], [0.0, 3.9, 19.12], [1.95, 5.85, 19.12], [1.96, 5.86, 21.11], [0.01, 5.85, 21.12], [-5.86, 7.79, 21.06], [-0.07, 3.96, 23.05], [2.1, 5.85, 23.03], [1.79, 5.81, 25.04], [0.01, 5.87, 24.87], [1.91, 3.9, 24.78], [0.0, 7.81, 7.63], [-1.95, 1.95, 7.42], [-1.95, 1.95, 9.32], [-0.0, 9.75, 9.37], [1.95, 7.8, 9.37], [0.0, 7.8, 11.38], [-1.95, 1.95, 11.34], [-1.95, 1.95, 13.27], [-3.9, 1.95, 13.27], [1.95, 7.8, 13.27], [0.0, 7.8, 15.22], [-1.95, 1.95, 15.22], [-1.95, 1.95, 17.17], [-3.9, 1.95, 17.17], [1.95, 7.8, 17.17], [0.0, 7.8, 19.12], [-1.95, 1.95, 19.12], [-1.94, 1.97, 21.07], [-0.01, 9.75, 21.11], [1.95, 7.82, 21.11], [-0.02, 7.8, 23.03], [-1.96, 2.09, 23.05], [-1.83, 1.81, 24.94], [-0.03, 9.63, 24.86], [1.92, 7.79, 24.8], [0.33, 7.88, 46.32], [-4.9, 3.28, 46.08], [-1.2, 1.2, 46.08], [-2.31, 3.81, 46.13], [-0.1, 3.37, 44.42], [-1.36, 5.92, 44.41], [-0.1, 7.96, 44.19], [-2.01, 4.02, 44.18], [-2.62, 2.07, 43.94], [-3.92, 4.65, 43.94], [-1.71, 4.13, 42.21], [-1.01, 0.98, 41.96], [-4.96, 3.02, 41.96], [-6.21, 5.71, 41.8], [-4.03, 5.13, 40.09], [-3.27, 1.89, 40.06], [-2.02, 3.89, 39.87], [-0.07, 7.79, 39.87], [-0.76, 5.9, 39.68], [-0.0, 2.65, 39.65], [0.23, 7.89, 37.91], [-4.93, 2.88, 37.76], [-1.04, 0.95, 37.75], [-2.3, 3.75, 37.6], [-0.11, 3.13, 35.86], [-1.3, 5.74, 35.83], [-0.05, 7.74, 35.64], [-2.0, 3.84, 35.64], [-2.69, 1.95, 35.45], [-3.89, 4.55, 35.42], [-1.71, 3.94, 33.68], [-1.01, 0.88, 33.53], [-4.92, 2.85, 33.52], [-6.18, 5.65, 33.37], [-4.0, 5.03, 31.63], [-3.24, 1.79, 31.6], [-1.91, 3.82, 31.42], [-0.03, 7.7, 31.38], [-0.7, 5.82, 31.18], [0.06, 2.59, 31.22], [0.15, 7.86, 29.29], [-4.91, 2.76, 29.49], [-1.01, 0.93, 29.31], [-2.27, 3.77, 29.26], [-0.21, 3.24, 27.63], [-1.74, 5.77, 27.02], [-5.76, 5.38, 27.34], [-2.03, 3.79, 27.29], [-2.39, 1.77, 27.01], [-4.02, 4.19, 27.47], [-5.52, 5.93, 46.32], [0.95, 5.23, 46.08], [-3.15, 7.05, 46.08], [-4.26, 9.66, 46.13], [-2.05, 9.22, 44.42], [-7.22, 3.97, 44.41], [-5.95, 6.01, 44.19], [-3.96, 9.87, 44.18], [-4.57, 7.93, 43.94], [1.93, 6.6, 43.94], [-3.66, 9.99, 42.21], [-2.96, 6.83, 41.96], [0.89, 4.97, 41.96], [-0.36, 7.66, 41.8], [1.82, 7.08, 40.09], [-5.22, 7.74, 40.06], [-3.97, 9.75, 39.87], [-5.92, 5.84, 39.87], [-6.61, 3.95, 39.68], [-1.95, 8.5, 39.65], [-5.62, 5.94, 37.91], [0.92, 4.83, 37.76], [-2.99, 6.81, 37.75], [-4.25, 9.6, 37.6], [-2.07, 8.98, 35.86], [-7.16, 3.79, 35.83], [-5.9, 5.79, 35.64], [-3.95, 9.7, 35.64], [-4.64, 7.8, 35.45], [1.97, 6.5, 35.42], [-3.66, 9.79, 33.68], [-2.96, 6.73, 33.53], [0.93, 4.8, 33.52], [-0.33, 7.6, 33.37], [1.85, 6.98, 31.63], [-5.19, 7.64, 31.6], [-3.95, 9.67, 31.44], [-5.89, 5.75, 31.44], [-6.61, 3.88, 31.31], [-1.91, 8.42, 31.22], [-5.65, 5.77, 29.42], [1.1, 4.72, 29.19], [-2.94, 6.64, 29.35], [-4.1, 9.79, 29.25], [-1.82, 9.36, 27.07], [-7.14, 3.76, 27.63], [-0.03, 7.97, 26.97], [-3.87, 9.63, 27.3], [-4.32, 7.77, 27.55], [1.98, 6.17, 26.96]], "largest_force_eV_per_A": 0.029}, "notes_on_the_results": {"warnings": ["The slab of Ba₂BiSbO₆ carries a field, by which its levels are put 0.19 eV lower at the interface than in its middle. The values are less sure for that.", "Another arrangement ties with the reported one, so its values could have come first.", "The comparison with measurements was made on an earlier build than this pair's runs, and wasn't repeated on theirs.", "The comparison with measurements had no search of the whole zone, and took every spin–orbit shift from r²SCAN, so it doesn't test how the edges of Ba₂BiSbO₆ are found here."]}, "run_times": ["structure search with the learned potential PET-MAD and D3 (225 atoms): 1,091 s on 16 vCPUs (AMD EPYC).", "r²SCAN+rVV10 potentials and edges of a bulk crystal in our DFT code, 2 runs (5 to 10 atoms): 4 to 5 s each on 16 vCPUs (AMD EPYC).", "HSE06 band edges of a bulk crystal in our DFT code, 2 runs (5 to 10 atoms): 5 to 11 s each on 16 vCPUs (Intel Xeon).", "r²SCAN+rVV10 relaxation of a slab in our DFT code, 7 runs (100 to 225 atoms): 71 to 1,172 s each on 16 vCPUs (AMD EPYC, Intel Xeon).", "r²SCAN+rVV10 single point of a slab in our DFT code, 3 runs (225 atoms): 327 to 728 s each on 60 vCPUs (Intel Xeon).", "r²SCAN+rVV10 single point of a slab in our DFT code, 4 runs (100 to 125 atoms): 125 to 264 s each on 16 vCPUs (AMD EPYC, Intel Xeon).", "structure search with the learned potential PET-MAD and D3 (225 atoms): 699 s on 16 vCPUs (Intel Xeon).", "r²SCAN+rVV10 single point of a slab in our DFT code, 3 runs (225 atoms): 239 to 691 s each on 32 vCPUs (AMD EPYC, Intel Xeon).", "r²SCAN+rVV10 single point of a slab in our DFT code, 4 runs (100 to 125 atoms): 79 to 304 s each on 16 vCPUs (AMD EPYC, Intel Xeon).", "potentials and band edges of a bulk crystal in our DFT code, in r²SCAN+rVV10, 2 runs (5 to 10 atoms): 9 to 11 s each on 16 vCPUs (Intel Xeon).", "r²SCAN+rVV10 relaxation of a slab in our DFT code, 2 runs (225 atoms): 331 to 459 s each on 32 vCPUs (AMD EPYC, Intel Xeon).", "r²SCAN+rVV10 relaxation of a slab in our DFT code, 2 runs (100 atoms): 62 to 95 s each on 16 vCPUs (AMD EPYC, Intel Xeon).", "energies of bare slabs, with their faces cut and relaxed, in the learned potential PET-MAD with D3, 2 runs (100 atoms): 40 to 42 s each on 4 vCPUs (Intel Xeon).", "HSE06 band edges of SrTiO₃, at listed points and over the zone, in our DFT code (5 atoms): 12 s on 16 vCPUs (Intel Xeon).", "HSE06 band edges of Ba₂BiSbO₆, at listed points and over the zone, in our DFT code (10 atoms): 13 s on 16 vCPUs (AMD EPYC).", "HSE06 band edges of Ba₂BiSbO₆ over the zone, without and with spin–orbit coupling, each started from r²SCAN, in our DFT code (10 atoms): 150 s on 16 vCPUs (Intel Xeon)."]}